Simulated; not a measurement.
{"reaction": "NbH3Cp2 + Al(CH3)3 → NbH2(CH3)Cp2 + AlH(CH3)2", "what": "Exchange of ligands in the gas: H on Nb changes places with CH3 on the Al of Al(CH3)3.", "abbreviations": {"Cp": "cyclopentadienyl, C5H5"}, "about": "One reaction of two uncharged molecules in the gas. The first is a precursor for atomic layer or chemical vapour deposition, a fragment of one or the product of its earlier exchanges, and the other a co-reactant, etchant, by-product or radical that it may meet. Such reactions run where doses overlap, and are only analogues of those on a surface. The reaction was listed by rule, so the same pair may react faster in another way, and its molecules may never have been made. Each is taken as a monomer, though some, such as BH3 and many of Al's, dimerise. Formulas show which atoms are joined, and no multiple bonds.", "method": {"program": "PySCF 2.15.1, in Gaussian basis sets with density fitting. Elements beyond Kr have scalar-relativistic core potentials, and lighter ones no relativity.", "search": "The learned potential OrbMol-v2 searched each molecule's shapes, conformers and spins. It sought the path from random guesses with the bonds half made, and by drawing the free molecules together, and followed each saddle down on both sides. Isomers of one complex are taken to interconvert freely.", "structures": "The lowest few forms of each molecule and the lowest path's saddles were relaxed in ωB97X-D3(BJ), in def2-TZVP with def2-SVP on C and H. So were that path's intermediates, and the reactants' complex and the deepest one where the potential binds them by over 34 kJ/mol, in one whole spin. That functional also gave the harmonic vibrations (by finite differences), the dipoles, the Mayer bond orders and the Hirshfeld charges, whose free atoms are spherical, spin-restricted Hartree–Fock ones.", "energies": "Single points on those structures in def2-TZVPD, with no counterpoise correction. ωB97M-V is the main method, and each molecule has the spin that is lowest in it. Open shells are unrestricted, and so is a singlet saddle, pair's complex or molecule with a partly filled d shell, where ωB97X-D3(BJ) finds that lower. Those states were tested for stability only in that functional, from which the others start. The d⁰ molecules of Cr, Ru and Os were tested too, unless a doubt says otherwise, but are taken as open shells only where all four functionals prefer that by 8 kJ/mol or more, since exact exchange favours it. Other singlet molecules are restricted and untested. r²SCAN has no exact exchange, and usually puts barriers too low. Spin–orbit coupling is left out, but for the levels of free O, OH and halogen atoms, which are from separate first-order PBE0 runs in our DFT code.", "thermal_terms": "Ideal gases at 1 bar, of rigid rotors with unscaled harmonic vibrations, each in one conformer. The entropy of modes under about 100 cm⁻¹ is damped by Grimme's formula. All the methods share these terms.", "rates": "Transition-state theory from the free reactants over each saddle, with Eckart's tunnelling. That is in series with their meeting, as hard spheres 5 Å across, and with the products' parting, by detailed balance with such a meeting (or for a single product, with its falling apart at kT/h). They're forward rates, in the limit of high pressure, with any complex in a steady state. An error of 10 kJ/mol changes one eightfold at 300 °C. The shared entropies' error can be tenfold too, and isn't in the spread."}, "known_errors": ["Against measurements on small molecules, ωB97M-V missed three of our five marks. Its reaction enthalpies are off by 7 kJ/mol on average (8%) in 27 cases with no transition metal, which passed, and by 20 (24%) in 14 with one, which missed. Its 16 rates of abstraction are off threefold on average, which passed. Its 12 other rates are off twentyfold, and their changes between like cases by 106%, which missed. The worst are its only two of transition metals: Ti(NMe2)4 with NH3 is ten million times too slow, for no known reason, and Fe(CO)4 with H2, which changes spin, 20,000 times too fast. Its 20 activation energies are off by 7 kJ/mol (42%), which missed. In that order CCSD(T), which lacks that Ti case, is off by 6%, 16%, elevenfold, eightfold and 21%. Four more cases have no calculated rate. Nearly all the rates are of silanes and germanes, and none is of Mo, W, Ru, Rh or Ir, nor of an exchange between centres, a silylation, an addition to an oxo or a transfer of O.", "In 47 random cases with a rate, most of them small, a separate search from other random starts gave one over ten times higher in 1 (2%), by 300,000 times, and over ten times lower in 2.", "DFT refines only the potential's lowest saddle for a stage, unless that fails. "], "molecules": {"NbH3Cp2": {"spin": "singlet", "reacting_bonds": ["Nb–H 1.74 Å, order 0.85"], "charges_e": ["Nb +0.41"], "dipole_D": 2.47, "symmetry_number": 2}, "Al(CH3)3": {"spin": "singlet", "reacting_bonds": ["Al–C 1.96 Å, order 1.05"], "dipole_D": 0.01, "symmetry_number": 6}, "NbH2(CH3)Cp2": {"spin": "singlet", "reacting_bonds": ["Nb–C 2.28 Å, order 1.00"], "charges_e": ["Nb +0.48"], "dipole_D": 2.67, "symmetry_number": 1}, "AlH(CH3)2": {"spin": "singlet", "reacting_bonds": ["Al–H 1.59 Å, order 0.94"], "charges_e": ["Al +0.55"], "dipole_D": 0.75, "symmetry_number": 2}}, "reaction_enthalpy_at_298_K_kJ_mol": {"ωB97M-V": 74.8, "PW6B95-D3(BJ)": 71.8, "PBE0-D3(BJ)": 77.3, "r²SCAN-D4": 76.1, "range": "5.5 kJ/mol, 7% of their mean size", "signs": "agree"}, "of_which_zero_point_kJ_mol": 2.8, "reaction_entropy_at_298_K_J_mol_K": -4.8, "ωB97M-V_reaction_free_energy_at_1_bar_kJ_mol": {"100 °C": 76.3, "200 °C": 76.4, "300 °C": 76.3, "400 °C": 76.2}, "paths": [{"whole_spin": "singlet", "tries": 248, "path": "The lowest found. A lower one may exist.", "stages": [{"imaginary_mode_cm-1": "326i", "enthalpy_over_the_free_reactants_at_298_K_kJ_mol": {"ωB97M-V": 109.8, "PW6B95-D3(BJ)": 92.9, "PBE0-D3(BJ)": 101.4, "r²SCAN-D4": 102.5, "range": "16.9 kJ/mol, 17% of their mean size", "signs": "agree"}, "of_which_zero_point_kJ_mol": 6.9, "entropy_at_298_K_J_mol_K": -191.4, "parting": ["Nb–H 2.37 Å, order 0.33", "Al–C 2.04 Å, order 0.83"], "forming": ["Nb–C 3.03 Å, order 0.27", "Al–H 1.63 Å, order 0.58"], "other_bonds_between_the_two": ["Nb–Al 3.25 Å, order 0.20"], "charge_on_the_first_reactants_atoms_e": 0.39, "structure_Å": "Nb 0.00 0.00 0.00; C -0.17 -0.15 2.41; H -1.01 0.31 2.91; C 1.06 0.47 2.13; H 1.32 1.50 2.37; C 1.87 -0.44 1.38; H 2.89 -0.26 1.04; C 1.14 -1.66 1.24; H 1.51 -2.58 0.80; C -0.13 -1.47 1.85; H -0.92 -2.22 1.92; C -1.18 -1.18 -1.68; H -0.81 -2.10 -2.13; C -2.03 -1.08 -0.55; H -2.41 -1.91 0.04; C -2.37 0.30 -0.37; H -2.98 0.71 0.44; C -1.72 1.04 -1.36; H -1.72 2.12 -1.45; C -0.95 0.15 -2.16; H -0.35 0.42 -3.03; H 1.34 0.00 -1.07; H 0.78 -1.25 -0.82; H -0.79 2.02 0.96; Al 0.16 3.22 0.40; C 1.57 2.44 -0.85; H 1.33 2.10 -1.86; H 1.95 3.48 -0.97; H 2.43 1.87 -0.48; C 1.14 4.05 1.93; H 2.07 3.52 2.22; H 1.45 5.07 1.65; H 0.52 4.14 2.84; C -0.93 4.49 -0.67; H -1.92 4.71 -0.22; H -0.40 5.46 -0.74; H -1.12 4.18 -1.71"}], "lowest_complexes_found": [{"what": "the reactants' complex", "enthalpy_over_the_free_reactants_at_298_K_kJ_mol": {"ωB97M-V": -68.1, "PW6B95-D3(BJ)": -74.8, "PBE0-D3(BJ)": -72.1, "r²SCAN-D4": -68.2, "range": "6.7 kJ/mol, 9% of their mean size", "signs": "agree"}, "entropy_at_298_K_J_mol_K": -175.1, "parting": ["Nb–H 1.76 Å, order 0.67", "Al–C 1.98 Å, order 1.05"], "forming": ["Nb–C 4.00 Å, order 0.00", "Al–H 1.80 Å, order 0.23"], "other_bonds_between_the_two": ["Nb–Al 3.42 Å, order 0.23"], "charge_on_the_first_reactants_atoms_e": 0.3}]}], "rates": {"°C": [100, 200, 300, 400], "log10_rate_constant_cm3_per_molecule_and_s": {"ωB97M-V": [-31.8, -28.3, -26.0, -24.4], "PW6B95-D3(BJ)": [-29.4, -26.5, -24.5, -23.1], "PBE0-D3(BJ)": [-30.6, -27.4, -25.3, -23.8], "r²SCAN-D4": [-30.7, -27.5, -25.4, -23.9], "range": [2.4, 1.8, 1.5, 1.3]}, "ωB97M-V_log10_chance_per_collision": [-22.2, -18.8, -16.6, -15.0], "ωB97M-V_limited_at_300_°C_by": "a saddle", "ωB97M-V_tunnelling_factor_at_the_highest_saddle": [1.1, 1.0, 1.0, 1.0]}, "run_times": ["search over shapes, conformers and spins, with the learned potential OrbMol-v2, 3 runs (10 to 24 atoms): 15 to 170 s each on 4 vCPUs (AMD EPYC).", "ωB97X-D3(BJ) relaxations and vibrations, and single points in four functionals, in PySCF, 2 runs (24 to 27 atoms): 2,038 to 3,615 s each on 8 vCPUs (AMD EPYC, Intel Xeon).", "ωB97X-D3(BJ) relaxations and vibrations, and single points in four functionals, in PySCF, 2 runs (10 to 13 atoms): 106 to 320 s each on 4 vCPUs (AMD EPYC).", "search over shapes, conformers and spins, with the learned potential OrbMol-v2 (27 atoms): 196 s on 16 vCPUs (AMD EPYC).", "search for a reaction's path, with the learned potential OrbMol-v2, 2 runs (37 atoms): 1,997 to 3,543 s each on 16 vCPUs (AMD EPYC, Intel Xeon).", "ωB97X-D3(BJ) saddle search and vibrations, and single points in four functionals, in PySCF (37 atoms): 6,759 s on 16 vCPUs (AMD EPYC).", "ωB97X-D3(BJ) relaxation of a complex, its vibrations, and single points in four functionals, in PySCF (37 atoms): 6,665 s on 16 vCPUs (AMD EPYC)."]}